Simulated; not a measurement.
{"material": "amorphous Si₄₁Sc₂₂Ta₂₁La₁₆ oxynitride with 9% N", "family": "silicate, aluminate and oxynitride glasses", "design": {"Al": 0, "Mg": 0, "Sr": 0, "La": 16, "Y": 0, "Sc": 22, "Ta": 21, "Ti": 0, "nitrogen": 9}, "nominal_atomic_percent": {"Si": 14.47, "Sc": 7.77, "Ta": 7.41, "La": 5.65, "O": 58.87, "N": 5.82}, "method": "One small cell of this glass, which a learned potential quenched from the melt. r²SCAN in the DFT code relaxed the atoms without spin, in a cell whose volume the potential had set, and HSE06 was run on the result. A gap lies between a cell's highest filled and lowest empty levels at Γ, so tail and defect states count. The formation energy is from the elements' crystals and O₂ and N₂ molecules, with no correction. The quench is many orders of magnitude faster than any real melt's, and the glass has no hydrogen or pores, so a deposited film may be denser or lighter. This composition may crystallise, unmix or lose nitrogen when it is really melted.", "check_against_measurements": "None of these values has been checked against measurements.", "atoms_in_the_cell": {"La": 5, "N": 5, "O": 48, "Sc": 6, "Si": 12, "Ta": 6}, "shows_crystalline_order": false, "formation_energy_ev_per_atom": -3.03, "r2scan_gap_ev": 3.448, "hse06_gap_ev": 4.466, "relaxation": {"converged": true, "steps": 7, "energy_change_ev": -0.204, "largest_force_left_ev_per_angstrom": 0.065}, "structure_from_the_learned_potential": {"cubic_cell_side_angstrom": 10.458, "positions_angstrom": {"La": [[6.507, 5.531, 9.871], [0.657, 0.947, 4.174], [3.611, 0.929, 7.603], [3.309, 3.414, 5.051], [6.804, 0.748, 5.175]], "N": [[9.524, 9.657, 0.214], [2.6, 5.954, 9.225], [4.731, 6.45, 0.945], [9.003, 7.424, 1.63], [9.959, 6.869, 9.496]], "O": [[5.192, 3.773, 1.735], [4.286, 5.553, 3.449], [5.107, 9.661, 6.393], [3.553, 3.296, 9.553], [5.787, 4.709, 5.246], [0.759, 3.99, 9.82], [2.408, 3.929, 7.278], [9.597, 1.357, 2.402], [9.346, 7.106, 4.055], [4.15, 9.075, 1.008], [4.818, 4.883, 7.962], [7.81, 4.891, 1.256], [8.131, 8.51, 7.221], [7.494, 7.865, 9.8], [9.177, 10.362, 5.558], [2.515, 1.358, 5.66], [2.202, 9.105, 9.485], [0.14, 5.128, 1.855], [0.381, 8.994, 3.382], [2.655, 4.628, 1.639], [10.428, 2.663, 5.706], [10.32, 10.007, 7.986], [1.86, 7.177, 0.898], [7.344, 5.556, 7.587], [4.833, 2.15, 3.837], [1.382, 0.862, 0.76], [7.207, 0.612, 7.845], [6.469, 9.83, 1.086], [1.534, 1.499, 8.801], [8.161, 9.51, 3.001], [7.818, 3.084, 5.942], [5.151, 7.203, 5.367], [1.606, 5.671, 4.045], [9.063, 4.431, 4.084], [2.871, 8.526, 5.107], [10.431, 7.973, 6.362], [9.317, 2.23, 8.455], [9.807, 4.832, 6.736], [4.896, 7.819, 8.933], [5.173, 2.439, 6.596], [6.762, 6.461, 3.328], [5.227, 9.237, 3.805], [6.869, 3.157, 8.707], [5.05, 0.053, 9.367], [6.906, 1.611, 2.548], [4.575, 1.316, 1.239], [7.747, 1.448, 10.398], [1.53, 3.115, 3.28]], "Sc": [[0.458, 3.079, 7.802], [5.791, 8.216, 2.178], [1.121, 7.567, 4.703], [6.43, 9.132, 8.347], [2.052, 2.627, 0.206], [9.113, 6.611, 7.484]], "Si": [[4.479, 8.701, 5.176], [5.024, 10.378, 0.507], [9.001, 8.007, 0.008], [9.509, 9.318, 6.754], [5.575, 6.026, 4.37], [4.245, 5.122, 1.858], [9.36, 8.388, 3.012], [1.4, 4.652, 2.814], [3.302, 4.543, 8.516], [9.275, 3.793, 5.57], [7.821, 1.792, 8.805], [5.411, 2.235, 2.348]], "Ta": [[8.304, 0.486, 1.477], [8.691, 5.678, 2.628], [0.916, 5.878, 10.358], [6.326, 3.966, 6.98], [3.476, 7.568, 10.138], [0.763, 10.289, 9.71]]}}, "structure_relaxed_by_dft": {"cubic_cell_side_angstrom": 10.458, "positions_angstrom": {"La": [[6.479, 5.625, 9.853], [0.661, 0.947, 4.178], [3.595, 0.946, 7.635], [3.319, 3.425, 5.068], [6.777, 0.828, 5.207]], "N": [[9.553, 9.643, 0.246], [2.596, 5.947, 9.258], [4.712, 6.436, 0.946], [9.02, 7.401, 1.616], [9.934, 6.861, 9.464]], "O": [[5.175, 3.772, 1.754], [4.279, 5.553, 3.472], [5.119, 9.641, 6.409], [3.533, 3.292, 9.564], [5.82, 4.69, 5.237], [0.759, 3.991, 9.793], [2.397, 3.92, 7.296], [9.618, 1.371, 2.361], [9.366, 7.1, 4.033], [4.183, 9.054, 1.025], [4.799, 4.872, 7.957], [7.815, 4.948, 1.203], [8.146, 8.527, 7.25], [7.476, 7.884, 9.816], [9.17, 10.387, 5.563], [2.501, 1.39, 5.685], [2.232, 9.108, 9.471], [0.129, 5.098, 1.859], [0.41, 8.996, 3.399], [2.638, 4.649, 1.656], [10.408, 2.672, 5.706], [10.34, 10.009, 7.991], [1.795, 7.201, 0.872], [7.338, 5.576, 7.577], [4.839, 2.105, 3.829], [1.403, 0.819, 0.754], [7.205, 0.601, 7.826], [6.482, 9.851, 1.111], [1.519, 1.502, 8.815], [8.213, 9.504, 2.966], [7.814, 3.11, 5.996], [5.147, 7.163, 5.404], [1.587, 5.68, 4.049], [9.002, 4.41, 4.079], [2.892, 8.523, 5.122], [10.425, 8.01, 6.354], [9.282, 2.256, 8.383], [9.802, 4.873, 6.693], [4.891, 7.76, 8.952], [5.185, 2.428, 6.573], [6.746, 6.467, 3.319], [5.259, 9.191, 3.831], [6.84, 3.143, 8.691], [5.071, 0.008, 9.374], [6.937, 1.648, 2.522], [4.603, 1.3, 1.235], [7.819, 1.411, 10.355], [1.538, 3.12, 3.313]], "Sc": [[0.455, 3.047, 7.782], [5.828, 8.247, 2.179], [1.121, 7.572, 4.714], [6.416, 9.124, 8.319], [1.995, 2.61, 0.158], [9.119, 6.626, 7.45]], "Si": [[4.5, 8.666, 5.197], [5.037, 10.362, 0.514], [9.008, 8.007, 10.451], [9.505, 9.355, 6.764], [5.585, 6.009, 4.373], [4.229, 5.12, 1.884], [9.402, 8.378, 2.999], [1.389, 4.651, 2.83], [3.285, 4.53, 8.523], [9.268, 3.807, 5.566], [7.805, 1.795, 8.778], [5.421, 2.226, 2.34]], "Ta": [[8.323, 0.483, 1.48], [8.666, 5.682, 2.622], [0.883, 5.879, 10.369], [6.318, 3.983, 7.003], [3.465, 7.553, 10.163], [0.778, 10.268, 9.733]]}}, "run_times": ["a learned potential's quench at 7 K/ps in LAMMPS, 4 melts to a run, 4 runs (399 to 402 atoms): 2,473 to 3,801 s each on 4 vCPUs (AMD EPYC, Intel Xeon).", "a learned potential's quench of 6 small cells in LAMMPS (82 atoms): 240 s on 4 vCPUs (AMD EPYC).", "r²SCAN relaxation, 6 runs (77 to 82 atoms): 58 to 120 s each on 16 vCPUs (Intel Xeon).", "r²SCAN single point, 6 runs (77 to 82 atoms): 11 to 29 s each on 16 vCPUs (AMD EPYC, Intel Xeon).", "HSE06 single point, 6 runs (77 to 82 atoms): 24 to 35 s each on 16 vCPUs (Intel Xeon)."]}